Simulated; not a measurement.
{"formula": "Nb10Ge6B", "space_group": "P-31m", "property": "plasma frequency and Fermi velocity", "method": {"name": "r²SCAN", "program": "The DFT code and BoltzTraP2 26.3.1", "known_error": "In our tests on 28 metals, its plasma frequencies missed the measured ones by 13% in the median and were mostly too high, most of all in the magnets Fe and FeSn, at 1.7 and 2.6 times the measured."}, "notes": ["BoltzTraP2 interpolated the bands from 666 irreducible k-points. The sums over the Fermi surface are at 300 K, without spin–orbit coupling. The plasma frequency is Drude's, unscreened. All electrons are taken to have one mean free path λ, which isn't calculated. Correlations that make electrons heavier are left out."], "structure": {"cell": {"a": 7.696, "c": 5.324}, "sites": [["Nb", "2c", "1/3", "2/3", 0], ["Nb", "2d", "1/3", "2/3", 0.5], ["Nb", "6k", 0.2429, 0, 0.2488], ["Ge", "6k", 0.3959, 0, 0.7461], ["B", "1a", 0, 0, 0]], "relaxed_in": "r²SCAN", "starting_structure": "a guess, made by putting other elements into another crystal's structure, and relaxing or resizing it with learned potentials"}, "values": {"plasma_frequency_eV": 3.09, "rms_fermi_velocity_1e5_m_per_s": 3.82, "resistivity_times_mean_free_path_1e-16_ohm_m2": 20.6, "lowest_plasma_frequency_eV": 2.94, "highest_plasma_frequency_eV": 3.17, "resistivity_times_mean_free_path_along_best_axis_1e-16_ohm_m2": 19.7, "resistivity_times_mean_free_path_along_worst_axis_1e-16_ohm_m2": 22.8}, "ground_state": {"method": "r²SCAN", "program": "dft", "energy_above_hull_meV_per_atom": 0, "magnetic_order": "none"}, "notes_on_the_results": {"notes": ["The plasma frequency is 3.17 eV in the ab plane and 2.94 along c, with a root mean square of 3.09. On their own k-mesh, these sums have 0.40 states per eV and atom at the Fermi level.", "The resistivity times λ is 19.7 × 10⁻¹⁶ Ω m² in the ab plane and 22.8 along c, with a harmonic mean of 20.6."]}, "run_times": {"this_property": ["r²SCAN single point with band energies, 7 runs (17 atoms, 200 k-points): from 11 s (bands at 44 k-points) to 45 s (bands at 666 k-points) on 16 vCPUs (AMD EPYC), summing to 3.0 min.", "BoltzTraP2, band interpolation and Boltzmann transport, 4 runs (17 atoms): from 3 s (8 bands, 44 irreducible k-points) to 6 s (9 bands, 666 irreducible k-points) on 4 vCPUs (AMD EPYC), summing to 17 s.", "Together these used 49 vCPU-minutes."]}}